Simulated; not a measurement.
{"material": "amorphous Al₆₃Si₃₇ oxynitride with 21% N", "family": "silicate, aluminate and oxynitride glasses", "design": {"Al": 63, "Mg": 0, "Sr": 0, "La": 0, "Y": 0, "Sc": 0, "Ta": 0, "Ti": 0, "nitrogen": 21}, "nominal_atomic_percent": {"Al": 24.95, "Si": 14.65, "O": 47.71, "N": 12.68}, "method": "One small cell of this glass, which a learned potential quenched from the melt. r²SCAN in the DFT code relaxed the atoms without spin, in a cell whose volume the potential had set, and HSE06 was run on the result. A gap lies between a cell's highest filled and lowest empty levels at Γ, so tail and defect states count. The formation energy is from the elements' crystals and O₂ and N₂ molecules, with no correction. The quench is many orders of magnitude faster than any real melt's, and the glass has no hydrogen or pores, so a deposited film may be denser or lighter. This composition may crystallise, unmix or lose nitrogen when it is really melted.", "check_against_measurements": "None of these values has been checked against measurements.", "atoms_in_the_cell": {"Al": 21, "N": 11, "O": 39, "Si": 12}, "shows_crystalline_order": false, "formation_energy_ev_per_atom": -2.558, "r2scan_gap_ev": 3.506, "hse06_gap_ev": 4.456, "relaxation": {"converged": true, "steps": 9, "energy_change_ev": -0.081, "largest_force_left_ev_per_angstrom": 0.018}, "structure_from_the_learned_potential": {"cubic_cell_side_angstrom": 9.981, "positions_angstrom": {"Al": [[8.235, 5.571, 0.873], [6.567, 0.833, 6.93], [3.587, 6.302, 1.63], [9.937, 0.392, 3.226], [5.608, 8.51, 4.678], [3.535, 1.807, 7.296], [3.747, 4.573, 9.25], [0.499, 6.943, 6.164], [6.02, 5.716, 3.314], [8.911, 1.3, 8.94], [8.046, 6.24, 5.243], [5.771, 4.047, 0.659], [2.047, 0.086, 5.213], [3.352, 3.872, 2.914], [8.613, 7.971, 2.91], [0.878, 5.739, 3.31], [1.457, 2.543, 8.839], [2.294, 4.591, 6.741], [7.488, 7.837, 7.44], [7.231, 3.25, 5.247], [9.412, 3.69, 6.664]], "N": [[8.507, 9.51, 3.929], [6.541, 9.071, 6.224], [0.053, 8.979, 1.742], [8.86, 7.869, 6.14], [9.967, 9.753, 9.064], [5.048, 9.839, 3.436], [5.498, 4.673, 8.935], [2.858, 3.473, 8.09], [4.113, 5.569, 3.37], [3.572, 1.023, 5.629], [1.571, 4.026, 3.395]], "O": [[5.03, 1.275, 8.085], [1.154, 3.528, 5.93], [5.855, 2.355, 0.576], [6.936, 4.827, 4.56], [2.914, 9.337, 1.585], [4.334, 2.548, 3.395], [9.397, 5.432, 6.208], [9.851, 2.608, 8.044], [2.366, 8.404, 8.759], [6.78, 7.242, 3.963], [7.193, 0.886, 8.74], [6.9, 6.205, 7.024], [5.251, 9.882, 0.522], [0.894, 1.311, 4.635], [3.98, 4.381, 1.153], [8.99, 3.099, 4.946], [8.072, 5.082, 9.188], [1.549, 9.137, 3.767], [4.134, 7.681, 5.124], [9.512, 4.59, 1.609], [6.078, 1.879, 5.324], [8.356, 0.825, 6.451], [2.911, 6.088, 9.789], [1.321, 2.886, 0.535], [9.879, 2.153, 2.737], [4.76, 7.604, 1.724], [8.764, 2.208, 0.455], [7.488, 3.654, 7.022], [1.9, 6.898, 2.208], [2.18, 1.008, 8.194], [9.3, 6.503, 3.739], [8.33, 7.29, 1.284], [6.683, 5.088, 1.757], [3.712, 5.16, 5.981], [0.355, 7.074, 9.685], [1.571, 6.163, 7.511], [1.343, 9.082, 6.544], [1.757, 6.453, 4.859], [7.963, 8.168, 9.051]], "Si": [[1.37, 9.547, 8.14], [5.792, 1.106, 9.593], [9.299, 8.369, 0.064], [1.635, 8.573, 2.234], [8.248, 9.402, 5.58], [4.556, 9.226, 1.87], [4.696, 1.305, 4.365], [3.47, 6.26, 4.836], [1.777, 6.928, 8.97], [0.616, 2.924, 4.332], [9.866, 3.003, 1.309], [6.907, 4.898, 8.065]]}}, "structure_relaxed_by_dft": {"cubic_cell_side_angstrom": 9.981, "positions_angstrom": {"Al": [[8.237, 5.582, 0.875], [6.57, 0.815, 6.941], [3.593, 6.305, 1.644], [9.931, 0.409, 3.233], [5.606, 8.506, 4.694], [3.534, 1.785, 7.291], [3.755, 4.575, 9.239], [0.483, 6.923, 6.158], [6.02, 5.716, 3.316], [8.905, 1.29, 8.909], [8.025, 6.246, 5.247], [5.768, 4.045, 0.657], [2.061, 0.078, 5.208], [3.355, 3.874, 2.937], [8.676, 8.0, 2.901], [0.888, 5.746, 3.328], [1.454, 2.547, 8.846], [2.305, 4.562, 6.728], [7.485, 7.841, 7.448], [7.229, 3.246, 5.25], [9.417, 3.684, 6.659]], "N": [[8.501, 9.525, 3.931], [6.556, 9.073, 6.216], [0.056, 9.004, 1.731], [8.868, 7.875, 6.163], [9.961, 9.747, 9.05], [5.049, 9.834, 3.438], [5.507, 4.661, 8.93], [2.866, 3.463, 8.091], [4.11, 5.57, 3.377], [3.575, 1.036, 5.615], [1.584, 4.036, 3.421]], "O": [[5.031, 1.28, 8.083], [1.141, 3.527, 5.93], [5.819, 2.349, 0.587], [6.934, 4.813, 4.553], [2.92, 9.347, 1.584], [4.349, 2.548, 3.39], [9.386, 5.422, 6.187], [9.847, 2.624, 8.053], [2.361, 8.399, 8.742], [6.759, 7.224, 4.0], [7.184, 0.872, 8.74], [6.903, 6.208, 7.016], [5.253, 9.862, 0.511], [0.907, 1.315, 4.634], [3.981, 4.39, 1.147], [8.984, 3.096, 4.944], [8.072, 5.09, 9.192], [1.559, 9.149, 3.76], [4.121, 7.691, 5.116], [9.486, 4.572, 1.598], [6.086, 1.869, 5.326], [8.367, 0.808, 6.492], [2.905, 6.088, 9.784], [1.306, 2.884, 0.538], [9.878, 2.167, 2.736], [4.768, 7.605, 1.738], [8.758, 2.181, 0.442], [7.493, 3.666, 7.018], [1.907, 6.914, 2.212], [2.176, 1.008, 8.19], [9.317, 6.522, 3.742], [8.338, 7.297, 1.294], [6.675, 5.087, 1.752], [3.722, 5.158, 5.986], [0.35, 7.069, 9.676], [1.558, 6.137, 7.51], [1.351, 9.103, 6.537], [1.759, 6.455, 4.868], [7.943, 8.175, 9.064]], "Si": [[1.363, 9.55, 8.133], [5.794, 1.107, 9.596], [9.291, 8.362, 0.056], [1.634, 8.595, 2.228], [8.255, 9.4, 5.585], [4.56, 9.224, 1.869], [4.711, 1.305, 4.359], [3.469, 6.266, 4.846], [1.776, 6.921, 8.956], [0.604, 2.917, 4.321], [9.845, 2.996, 1.294], [6.915, 4.917, 8.065]]}}, "run_times": ["a learned potential's quench at 7 K/ps in LAMMPS, 4 melts to a run, 4 runs (399 atoms): 5,958 to 5,985 s each on 4 vCPUs (AMD EPYC).", "a learned potential's quench of 6 small cells in LAMMPS (81 atoms): 235 s on 4 vCPUs (AMD EPYC).", "r²SCAN relaxation, 6 runs (78 to 83 atoms): 18 to 45 s each on 16 vCPUs (AMD EPYC).", "r²SCAN single point, 6 runs (78 to 83 atoms): 7 to 15 s each on 16 vCPUs (AMD EPYC, Intel Xeon).", "HSE06 single point, 6 runs (78 to 83 atoms): 12 to 22 s each on 16 vCPUs (AMD EPYC, Intel Xeon)."]}